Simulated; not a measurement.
{"material": "P-4m2 AlInAs₂(100) [zincblende (110)] on Pbcn Rh₂S₃(100)", "family": "junctions of semiconductors and insulators", "design": {"substrate": "Rh2S3", "film": "AlInAs2", "fit": 1}, "method": "One abrupt interface between two stoichiometric slabs in vacuum, at 0 K, with the film strained to the substrate. Indices are on the axes of each space group's standard setting. Each crystal was relaxed beforehand in r²SCAN+rVV10 in VASP. The learned potential PET-MAD ranked its faces and endings, and with D3 chose the arrangement, and but for magnetic metals and some other magnets set the film's thinning and inner displacements and each slab's far face, which DFT holds as they are. r²SCAN+rVV10 in our DFT code (PAW, 480 eV, dipole correction) relaxed up to 6 Å on each side of the interface, and the same atoms of each slab alone, for up to three pairs of endings. The values are those of the pair with the highest work of separation less the cost of its two cuts, which is the potential's less what the bare slabs gain in DFT. Band edges are those of the unstrained bulk crystals in HSE06, plus any spin–orbit shift from r²SCAN in VASP, lined up by the atoms' potentials in each slab's middle, and followed to the interface along any field there.", "check_against_measurements": {"summary": "The valence offsets were compared with published measurements on 103 pairs, whatever face was measured, and the conduction offsets on 40, many of them derived from measured gaps. They were 0.91 and 0.93 eV off (root mean square). Half of the valence offsets were within 0.38 eV, but 19 missed by over 1 eV, and the worst by 3.9 eV. Sorted afterwards, those with a face that is said to be made neutral by a partly filled plane, or with a warning of a field, did no better than predicting no change, and those with a gap of over 6 eV were about 1.2 eV off. The work and the dipole are unchecked. About a fifth of the library was added after this comparison: most of its magnets, ordered alloys and semimetals, every crystal of over 24 atoms, and those with Pr, Nd or a noble gas.", "properties": {"valence offset": {"bar": "missed, with a mean error in a change of 0.92 eV, against a bar of 0.35 and 1.76 for predicting no change", "least_change_taken_as_resolved": "0.95 eV"}, "conduction offset": {"bar": "missed, with a mean error in a change of 0.70 eV, against a bar of 0.35 and 1.42 for predicting no change", "least_change_taken_as_resolved": "0.95 eV"}}}, "warnings": ["Under this face, AlInAs₂'s ordered cell has planes with unlike shares of In and Al, where a random alloy's are alike. So its bare levels and the values belong to this ordering and ending, and needn't be the alloy's.", "AlInAs₂ is a small ordered cell, which stands for a crystal whose mixed atoms are usually disordered. Its gap and band edges may differ from a random one's by a few tenths of an eV.", "Nothing tests how far the two crystals would react in time, or whether this interface could be grown. Other faces, endings or oxygen contents can give very different values."], "substrate": {"formula": "Rh2S3", "space_group": "Pbcn", "lattice_lengths_A": [8.486, 5.989, 6.145], "face": "(100)", "cells_in_the_ending": 1, "outer_planes_before_relaxing": "S₂, Rh₂ at 0.4 Å, S₂ at 1.3 Å, Rh₂ at 2.2 Å", "on_the_relaxed_bare_face": "each element's outermost atom lies at a depth of 0.0 Å for S and 0.5 Å for Rh", "hse06_gap_eV": 1.14, "r2scan_rvv10_gap_without_spin_orbit_coupling_eV": 0.46, "spin_orbit_coupling_included": true, "bare_ionisation_energy_eV": 5.7, "bare_electron_affinity_eV": 4.55}, "film": {"formula": "AlInAs2", "space_group": "P-4m2", "lattice_lengths_A": [4.14, 4.14, 5.898], "face": "(100)", "cells_in_the_ending": 1, "outer_planes_before_relaxing": "AlAs, InAs at 2.1 Å", "on_the_relaxed_bare_face": "each element's outermost atom lies at a depth of 0.0 Å for As, 0.8 Å for Al and 2.2 Å for In", "note": "The lattice lengths are the unstrained crystal's, and the bare levels the strained film's.", "hse06_gap_eV": 1.4, "r2scan_rvv10_gap_without_spin_orbit_coupling_eV": 1.22, "spin_orbit_coupling_included": true, "bare_ionisation_energy_eV": 5.45, "bare_electron_affinity_eV": 4.05}, "fit": "3 cells of AlInAs₂(100) on 2 of Rh₂S₃(100), with [001] along [010], in 73.6 Å² and 192 atoms; the film is strained by +1.6% and −1.1% in the plane and −0.4% along its normal", "values": {"valence_offset_eV": -0.06, "conduction_offset_eV": 0.19, "work_of_separation_J_per_m2": 1.29, "shortest_distance_across_A": 2.29, "interface_dipole_eV": -0.31, "alignment": "between types I and II, as the two valence edges are nearly level"}, "standard_errors": {}, "definitions": {"valence_offset_eV": "The film's valence edge less the substrate's.", "conduction_offset_eV": "The film's conduction edge less the substrate's.", "work_of_separation_J_per_m2": "The energy to part the interface into two relaxed slabs, with the film still strained.", "shortest_distance_across_A": "The shortest distance between an atom of the substrate and one of the film.", "interface_dipole_eV": "How far joining raises the film's levels against the substrate's, from where a common vacuum level puts them."}, "search": ["the learned potential PET-MAD, with D3's dispersion, relaxed 32 placings of 2 pairs of endings, and has a work of separation of 1.29 J/m² for this one", "Rh₂S₃ ends, before relaxing and in one cell of its face, in S₂, Rh₂ at 0.4 Å, S₂ at 1.3 Å, Rh₂ at 2.2 Å", "AlInAs₂ ends, before relaxing and in one cell of its face, in AlAs, InAs at 2.1 Å", "AlInAs₂'s indices are on its ordered cell's axes, and its (100) is the (110) face of its parent zincblende"], "other_endings": ["in the same DFT with AlInAs₂ ending in InAs, AlAs at 2.1 Å, which ranks 0.23 J/m² behind: valence offset −0.10 eV, conduction offset +0.15 eV, dipole −0.46 eV and work of separation 1.06 J/m², with a bare ionisation energy of 5.33 eV for AlInAs₂ and As–S nearest across (its joined cell's furthest atom, of In, moved 0.31 Å)"], "bonding": "shortest distance across 2.29 Å (Al–S, the film's atom first); contacts within 1.17 times their covalent radii and 0.7 Å of both atoms' shortest: Al–S 2.7 per nm² at 2.29–2.46 Å, Al–Rh 2.7 per nm² at 2.37–2.85 Å, As–S 1.4 per nm² at 2.43 Å, As–Rh 4.1 per nm² at 2.44–2.73 Å", "structure": {"cell_A": [[5.989, 0.0, 0.0], [0.0, 12.289, 0.0], [0.0, 0.0, 61.44]], "symbols": "S S Rh Rh S S Rh Rh S S S S Rh Rh S S Rh Rh S S S S Rh Rh S S Rh Rh S S S S Rh Rh S S Rh Rh S S S S Rh Rh S S Rh Rh S S S S Rh Rh S S Rh Rh S S S S Rh Rh S S Rh Rh S S S S Rh Rh S S Rh Rh S S S S Rh Rh S S Rh Rh S S S S Rh Rh S S Rh Rh S S S S Rh Rh S S Rh Rh S S S S Rh Rh S S Rh Rh S S In As Al As In As Al As In As Al As In As Al As In As Al As In As Al As In As Al As In As Al As In As Al As In As Al As In As Al As In As Al As In As Al As In As Al As In As Al As In As Al As In As Al As In As Al As", "substrate_atoms": 120, "positions_from_the_learned_potential_A": [[3.63, 0.63, 6.57], [2.35, 3.71, 6.57], [4.38, 2.78, 7.09], [1.6, 5.85, 7.09], [0.33, 1.49, 7.81], [5.65, 4.56, 7.81], [1.5, 3.26, 8.78], [4.49, 0.19, 8.77], [2.37, 5.47, 9.2], [3.62, 2.39, 9.2], [0.65, 2.42, 10.8], [5.33, 5.49, 10.8], [1.48, 0.2, 11.18], [4.51, 3.27, 11.18], [2.71, 4.61, 12.09], [3.28, 1.54, 12.09], [4.5, 5.94, 13.0], [1.49, 2.87, 13.0], [5.34, 3.73, 13.38], [0.65, 0.65, 13.38], [3.65, 0.65, 15.05], [2.34, 3.73, 15.05], [4.48, 2.87, 15.43], [1.51, 5.94, 15.43], [0.29, 1.54, 16.34], [5.7, 4.61, 16.34], [1.51, 3.27, 17.24], [4.48, 0.2, 17.24], [2.34, 5.49, 17.62], [3.65, 2.42, 17.62], [0.65, 2.42, 19.29], [5.34, 5.49, 19.29], [1.49, 0.2, 19.67], [4.5, 3.27, 19.67], [2.71, 4.61, 20.58], [3.28, 1.54, 20.58], [4.5, 5.94, 21.48], [1.49, 2.87, 21.48], [5.34, 3.73, 21.87], [0.65, 0.65, 21.87], [3.65, 0.65, 23.53], [2.34, 3.73, 23.53], [4.48, 2.87, 23.92], [1.51, 5.94, 23.92], [0.29, 1.54, 24.82], [5.7, 4.61, 24.82], [1.5, 3.27, 25.73], [4.49, 0.19, 25.7], [2.32, 5.49, 26.15], [3.65, 2.42, 26.13], [0.64, 2.41, 27.73], [5.33, 5.5, 27.82], [1.46, 0.17, 28.1], [4.5, 3.24, 28.17], [2.68, 4.51, 29.1], [3.29, 1.44, 29.05], [4.43, 5.84, 30.05], [1.49, 2.65, 29.98], [5.34, 3.65, 30.42], [0.61, 0.52, 30.3], [3.63, 6.78, 6.57], [2.35, 9.86, 6.57], [4.38, 8.92, 7.09], [1.6, 12.0, 7.09], [0.33, 7.63, 7.81], [5.65, 10.7, 7.81], [1.5, 9.41, 8.78], [4.49, 6.33, 8.77], [2.37, 11.61, 9.2], [3.62, 8.54, 9.2], [0.65, 8.56, 10.8], [5.33, 11.63, 10.8], [1.48, 6.34, 11.18], [4.51, 9.41, 11.18], [2.71, 10.75, 12.09], [3.28, 7.68, 12.09], [4.5, 12.09, 13.0], [1.49, 9.02, 13.0], [5.34, 9.87, 13.38], [0.65, 6.8, 13.38], [3.65, 6.8, 15.05], [2.34, 9.87, 15.05], [4.48, 9.02, 15.43], [1.51, 12.09, 15.43], [0.29, 7.68, 16.34], [5.7, 10.75, 16.34], [1.51, 9.42, 17.24], [4.48, 6.35, 17.24], [2.34, 11.63, 17.62], [3.65, 8.56, 17.62], [0.65, 8.56, 19.29], [5.34, 11.63, 19.29], [1.49, 6.35, 19.67], [4.5, 9.42, 19.67], [2.71, 10.75, 20.58], [3.28, 7.68, 20.58], [4.5, 12.09, 21.48], [1.49, 9.02, 21.48], [5.34, 9.87, 21.87], [0.65, 6.8, 21.87], [3.65, 6.8, 23.53], [2.34, 9.87, 23.53], [4.48, 9.02, 23.92], [1.51, 12.09, 23.92], [0.29, 7.68, 24.82], [5.7, 10.75, 24.82], [1.52, 9.4, 25.73], [4.48, 6.34, 25.76], [2.35, 11.63, 26.08], [3.66, 8.56, 26.12], [0.67, 8.54, 27.77], [5.35, 11.6, 27.65], [1.48, 6.32, 28.22], [4.53, 9.41, 28.13], [2.69, 10.72, 29.01], [3.33, 7.68, 29.12], [4.48, 12.0, 29.91], [1.51, 9.04, 30.0], [5.32, 9.82, 30.41], [0.73, 6.8, 30.49], [0.24, 10.21, 54.2], [4.83, 12.26, 54.87], [3.68, 12.26, 52.7], [2.3, 10.21, 52.64], [0.67, 10.21, 50.55], [5.01, 12.26, 50.59], [3.68, 12.26, 48.51], [2.3, 10.21, 48.51], [0.68, 10.21, 46.45], [5.04, 12.27, 46.45], [3.68, 12.26, 44.39], [2.3, 10.21, 44.39], [0.68, 10.21, 42.32], [5.04, 12.27, 42.32], [3.68, 12.26, 40.26], [2.3, 10.21, 40.26], [0.68, 10.21, 38.2], [5.04, 12.27, 38.2], [3.66, 12.27, 36.15], [2.3, 10.21, 36.13], [0.58, 10.18, 34.13], [4.97, 12.25, 34.08], [3.48, 12.26, 32.08], [2.24, 10.11, 32.16], [0.24, 2.02, 54.2], [4.83, 4.06, 54.87], [3.68, 4.07, 52.7], [2.3, 2.02, 52.64], [0.67, 2.02, 50.55], [5.01, 4.07, 50.59], [3.68, 4.07, 48.51], [2.3, 2.02, 48.51], [0.68, 2.02, 46.45], [5.04, 4.07, 46.45], [3.68, 4.07, 44.39], [2.3, 2.02, 44.39], [0.68, 2.02, 42.32], [5.04, 4.07, 42.32], [3.68, 4.07, 40.26], [2.3, 2.02, 40.26], [0.68, 2.02, 38.2], [5.04, 4.07, 38.2], [3.67, 4.06, 36.17], [2.29, 2.02, 36.13], [0.59, 2.02, 34.11], [5.1, 4.15, 34.17], [3.83, 4.03, 32.1], [2.34, 2.17, 32.21], [0.24, 6.11, 54.2], [4.83, 8.16, 54.87], [3.68, 8.16, 52.7], [2.3, 6.11, 52.64], [0.67, 6.12, 50.55], [5.01, 8.16, 50.59], [3.68, 8.16, 48.51], [2.3, 6.11, 48.51], [0.68, 6.12, 46.45], [5.04, 8.17, 46.45], [3.68, 8.16, 44.39], [2.3, 6.11, 44.39], [0.68, 6.12, 42.32], [5.04, 8.17, 42.32], [3.68, 8.16, 40.26], [2.3, 6.11, 40.26], [0.68, 6.12, 38.2], [5.04, 8.17, 38.2], [3.71, 8.19, 36.1], [2.36, 6.13, 36.18], [0.76, 6.16, 34.13], [5.03, 8.11, 33.99], [3.88, 8.39, 31.76], [2.51, 6.25, 32.02]], "relaxed_positions_A": [[3.63, 0.63, 6.57], [2.35, 3.71, 6.57], [4.38, 2.78, 7.09], [1.6, 5.85, 7.09], [0.33, 1.49, 7.81], [5.65, 4.56, 7.81], [1.5, 3.26, 8.78], [4.49, 0.19, 8.77], [2.37, 5.47, 9.2], [3.62, 2.39, 9.2], [0.65, 2.42, 10.8], [5.33, 5.49, 10.8], [1.48, 0.2, 11.18], [4.51, 3.27, 11.18], [2.71, 4.61, 12.09], [3.28, 1.54, 12.09], [4.5, 5.94, 13.0], [1.49, 2.87, 13.0], [5.34, 3.73, 13.38], [0.65, 0.65, 13.38], [3.65, 0.65, 15.05], [2.34, 3.73, 15.05], [4.48, 2.87, 15.43], [1.51, 5.94, 15.43], [0.29, 1.54, 16.34], [5.7, 4.61, 16.34], [1.51, 3.27, 17.24], [4.48, 0.2, 17.24], [2.34, 5.49, 17.62], [3.65, 2.42, 17.62], [0.65, 2.42, 19.29], [5.34, 5.49, 19.29], [1.49, 0.2, 19.67], [4.5, 3.27, 19.67], [2.71, 4.61, 20.58], [3.28, 1.54, 20.58], [4.5, 5.94, 21.48], [1.49, 2.87, 21.48], [5.34, 3.73, 21.87], [0.65, 0.65, 21.87], [3.65, 0.65, 23.53], [2.34, 3.73, 23.53], [4.48, 2.87, 23.92], [1.51, 5.94, 23.92], [0.29, 1.54, 24.82], [5.7, 4.61, 24.82], [1.49, 3.27, 25.73], [4.5, 0.19, 25.69], [2.33, 5.49, 26.16], [3.64, 2.41, 26.14], [0.62, 2.43, 27.75], [5.32, 5.5, 27.83], [1.47, 0.19, 28.12], [4.47, 3.26, 28.19], [2.66, 4.52, 29.13], [3.27, 1.45, 29.08], [4.41, 5.84, 30.03], [1.51, 2.68, 30.0], [5.34, 3.67, 30.45], [0.6, 0.54, 30.32], [3.63, 6.78, 6.57], [2.35, 9.86, 6.57], [4.38, 8.92, 7.09], [1.6, 12.0, 7.09], [0.33, 7.63, 7.81], [5.65, 10.7, 7.81], [1.5, 9.41, 8.78], [4.49, 6.33, 8.77], [2.37, 11.61, 9.2], [3.62, 8.54, 9.2], [0.65, 8.56, 10.8], [5.33, 11.63, 10.8], [1.48, 6.34, 11.18], [4.51, 9.41, 11.18], [2.71, 10.75, 12.09], [3.28, 7.68, 12.09], [4.5, 12.09, 13.0], [1.49, 9.02, 13.0], [5.34, 9.87, 13.38], [0.65, 6.8, 13.38], [3.65, 6.8, 15.05], [2.34, 9.87, 15.05], [4.48, 9.02, 15.43], [1.51, 12.09, 15.43], [0.29, 7.68, 16.34], [5.7, 10.75, 16.34], [1.51, 9.42, 17.24], [4.48, 6.35, 17.24], [2.34, 11.63, 17.62], [3.65, 8.56, 17.62], [0.65, 8.56, 19.29], [5.34, 11.63, 19.29], [1.49, 6.35, 19.67], [4.5, 9.42, 19.67], [2.71, 10.75, 20.58], [3.28, 7.68, 20.58], [4.5, 12.09, 21.48], [1.49, 9.02, 21.48], [5.34, 9.87, 21.87], [0.65, 6.8, 21.87], [3.65, 6.8, 23.53], [2.34, 9.87, 23.53], [4.48, 9.02, 23.92], [1.51, 12.09, 23.92], [0.29, 7.68, 24.82], [5.7, 10.75, 24.82], [1.51, 9.41, 25.72], [4.47, 6.36, 25.76], [2.35, 11.62, 26.09], [3.65, 8.56, 26.12], [0.66, 8.54, 27.78], [5.35, 11.6, 27.66], [1.47, 6.33, 28.23], [4.51, 9.4, 28.15], [2.68, 10.74, 29.04], [3.3, 7.67, 29.11], [4.46, 12.02, 29.94], [1.5, 9.04, 30.0], [5.31, 9.82, 30.42], [0.76, 6.84, 30.51], [0.27, 10.23, 54.28], [4.86, 12.27, 54.95], [3.71, 12.27, 52.78], [2.33, 10.23, 52.71], [0.7, 10.23, 50.62], [5.05, 12.28, 50.67], [3.71, 12.28, 48.59], [2.34, 10.23, 48.59], [0.72, 10.23, 46.53], [5.07, 12.28, 46.53], [3.71, 12.28, 44.47], [2.34, 10.23, 44.46], [0.72, 10.23, 42.4], [5.07, 12.28, 42.4], [3.71, 12.28, 40.34], [2.34, 10.23, 40.34], [0.72, 10.23, 38.28], [5.07, 12.28, 38.28], [3.69, 12.28, 36.22], [2.32, 10.23, 36.2], [0.62, 10.2, 34.2], [4.99, 12.26, 34.14], [3.51, 12.27, 32.1], [2.22, 10.13, 32.18], [0.27, 2.03, 54.28], [4.86, 4.08, 54.95], [3.71, 4.08, 52.78], [2.33, 2.03, 52.71], [0.7, 2.04, 50.62], [5.05, 4.09, 50.67], [3.71, 4.08, 48.59], [2.34, 2.03, 48.59], [0.72, 2.04, 46.53], [5.07, 4.09, 46.53], [3.71, 4.08, 44.47], [2.34, 2.03, 44.46], [0.72, 2.04, 42.4], [5.07, 4.09, 42.4], [3.71, 4.08, 40.34], [2.34, 2.03, 40.34], [0.72, 2.04, 38.28], [5.07, 4.09, 38.28], [3.7, 4.08, 36.23], [2.31, 2.04, 36.19], [0.61, 2.02, 34.17], [5.13, 4.18, 34.22], [3.86, 4.01, 32.16], [2.33, 2.18, 32.25], [0.27, 6.13, 54.28], [4.86, 8.18, 54.95], [3.71, 8.18, 52.78], [2.33, 6.13, 52.71], [0.7, 6.13, 50.62], [5.05, 8.18, 50.67], [3.71, 8.18, 48.59], [2.34, 6.13, 48.59], [0.72, 6.13, 46.53], [5.07, 8.19, 46.53], [3.71, 8.18, 44.47], [2.34, 6.13, 44.46], [0.72, 6.13, 42.4], [5.07, 8.19, 42.4], [3.71, 8.18, 40.34], [2.34, 6.13, 40.34], [0.72, 6.13, 38.28], [5.07, 8.19, 38.28], [3.72, 8.19, 36.19], [2.37, 6.14, 36.24], [0.83, 6.17, 34.16], [5.08, 8.11, 34.1], [3.91, 8.48, 31.94], [2.58, 6.29, 32.02]], "largest_force_eV_per_A": 0.029}, "run_times": ["structure search with the learned potential PET-MAD and D3 (192 atoms): 299 s on 16 vCPUs (AMD EPYC).", "r²SCAN+rVV10 potentials and edges of a bulk crystal in our DFT code, 2 runs (4 to 20 atoms): 4 to 7 s each on 16 vCPUs (AMD EPYC).", "HSE06 band edges of a bulk crystal in our DFT code (20 atoms): 10 s on 60 vCPUs (AMD EPYC).", "HSE06 band edges of a bulk crystal in our DFT code (4 atoms): 7 s on 16 vCPUs (AMD EPYC).", "r²SCAN+rVV10 relaxation of a slab in our DFT code, 5 runs (72 to 192 atoms): 90 to 1,144 s each on 16 vCPUs (AMD EPYC, Intel Xeon).", "r²SCAN+rVV10 single point of a slab in our DFT code, 5 runs (72 to 192 atoms): 56 to 368 s each on 16 vCPUs (AMD EPYC, Intel Xeon)."]}